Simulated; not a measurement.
{"capacitor": "A film of polar (Pca2₁) Hf₀.₅Zr₀.₅O₂ (001), 8 cation planes thick, at the polar bulk's lattice, between Ir(110) electrodes, polarised upwards, with one O vacancy in the outermost layer at the bottom face", "model": "It's a periodic stack at 0 K, which starts as one domain with abrupt, coherent interfaces, though the search may move their outermost anions. One slab of the electrode joins the film's top to the next image's bottom, which shorts the capacitor. The cell's area is 79.2 Å², each plane has 6 of the film's cations, and the electrodes are strained onto it. The alloy is one ordered arrangement, with the same composition in every layer, so its gap can differ from a random alloy's. Unless a change is named, the film starts stoichiometric, with each face ending in half of a plane of O, one for each outermost cation. Polarisation is counted from the cubic fluorite's, with every O kept between its two planes of cations.", "method": "Plane-wave PAW DFT in VASP 6.6.1 at 520 eV, with 2 irreducible k-points, Gaussian smearing of 0.15 eV and no spin. For each face the learned potential PET-MAD proposed structures, from a basin-hopping search of the registry and the outermost atoms' places, at one orientation of the electrode. Where it found several low ones, they were ranked by three DFT steps each, in a film of 6 cation planes whose middle was held as in the bulk. The whole stack's atoms and its third cell vector were then relaxed in r²SCAN+rVV10, with PET-MAD proposing the steps. Every other method is a single point on that structure. In that relaxed stack PET-MAD tried 18 anions to take. After three DFT steps its best starts had 0.00 eV, 0.00 eV, 1.76 eV (from the unrelaxed site), 0.00 eV, 0.21 eV and 0.01 eV over the one that was relaxed in r²SCAN+rVV10, as a neutral cell. The defect repeats every 79 Å² (1.3×10¹⁴ cm⁻²), with its nearest image 5.2 Å away. A defect can trade electrons with the electrodes, and a charged one is then a sheet of charge, which can cost more than a dilute one would. The O goes to O₂ at 0 K, with no zero-point energy or correction of the molecule's binding. Where atoms took each other's sites, the defect is given where it ended. The emptied site is carried with the cation planes beside it. The bands' shifts are those of the electrostatic potential at the cations. A barrier is the distance from the Fermi level to the film's band edge, extrapolated to its outermost cations along the straight line of the electrostatic potential at its middle's atoms, whose slope is the field. In a polar (001) fluorite that line is fitted with a tail from each face, which falls to 31% a plane, so its field is the one that the middle would have without the faces' distortions. r²SCAN+rVV10's edges are those of a crystal that repeats the film's middle, on a Γ-centred mesh and without spin–orbit coupling. A layer's offset is null where it lacks a fifth or more of the bulk's anions. The outermost layer has the O on both sides of the outermost cations.", "known_errors": "These energies have no measured values to be checked against. Faces of nearly the same energy can have very different barriers, and the search can miss a lower one. Between HfO₂, Hf₀.₅Zr₀.₅O₂ and ZrO₂ on one electrode, beyond the usual shift between those films, 30% of the barriers differed by over 0.25 eV (14% of their mean), and the worst by 2.5 eV, which can reverse the change on switching. So such a difference may come from the face that was found, and not from the film or electrode.", "numerical_checks": "The relaxation took 4 DFT points, and left a largest force of 0.017 eV/Å. A single point with spin ended with no moment over 0.05 µB.", "the_film's_bulk": {"lattice": "stress-free", "atoms_in_its_cell": 12, "that_cell's_r²SCAN+rVV10_edges_A": [5.245, 5.035, 5.057], "angles_deg": [90.0, 90.0, 90.0], "gaps_eV": {"r²SCAN+rVV10": 4.59, "PBEsol": 4.03, "LDA": 3.97, "RPBE": 4.14, "TASK": 5.33, "HSE06": 5.75}, "the_polar_phase's_r²SCAN+rVV10_polarisation_across_the_film_uC_per_cm2": 54.7, "its_PBEsol_optical_permittivity": 5.22}, "the_electrodes": {"crystal": "fcc Ir", "face": "Ir(110)", "r²SCAN+rVV10_bulk_a_b_c_A": [3.847, 3.847, 3.847], "principal_strains_to_fit_the_film_percent": [-1.8, -3.6], "atomic_planes": 7, "atoms_in_its_first_plane": {"Ir": 8}}, "energy_to_make_it_eV": {"r²SCAN+rVV10": 3.41, "PBEsol": 3.16, "LDA": 3.61, "RPBE": 2.61, "the_methods_agree_in_sign": "yes", "PBEsol_on_a_finer_k-mesh": 3.16}, "without_the_defect": {"outcome": "It stays polar, with 106% of the bulk's polarisation across its middle.", "r²SCAN+rVV10_barriers_at_the_bottom_and_top_eV": {"for_electrons": [2.17, 2.53], "for_holes": [2.43, 2.07]}, "r²SCAN+rVV10_upward_field_MV_per_cm": 2.0}, "r²SCAN+rVV10_surroundings": {"the_emptied_site": {"height_above_the_bottom_cation_plane_A": -1.46, "its_nearest_atoms_before_A": "Ir 2.14; Ir 2.19; Zr 2.19; Hf 2.21; O 2.62; O 2.63; O 2.63; O 2.94", "and_after_A": "Ir 2.15; Ir 2.24; Zr 2.28; Hf 2.28; O 2.45; O 2.62; O 2.63; O 2.96"}, "electrons_that_the_electrode's_own_atoms_gain_at_the_bottom_and_top_by_Bader": [0.83, 0.02], "cation_planes_from_the_bottom": {"height_A": [0.0, 2.51, 5.04, 7.56, 10.09, 12.6, 15.11, 17.55], "cations'_offset_above_their_layer's_anions_A": [null, 0.3, 0.31, 0.31, 0.31, 0.32, 0.33, null], "that_offset_in_the_bulk_A": [0.29, 0.29, 0.29, 0.29, 0.29, 0.29, 0.29, 0.29], "states_at_the_Fermi_level_per_eV_and_cation": [0.058, 0.0041, 0.00023, 1.5e-05, 2.8e-05, 0.00036, 0.0051, 0.094], "cations'_mean_Bader_charge_e": [2.56, 2.67, 2.67, 2.67, 2.67, 2.67, 2.67, 2.44], "that_offset_without_the_defect_A": [null, 0.3, 0.31, 0.31, 0.31, 0.32, 0.33, null], "the_defect's_shift_of_the_bands_against_the_Fermi_level_eV": [-0.03, -0.07, -0.06, -0.05, -0.04, -0.03, -0.02, 0.0]}}, "r²SCAN+rVV10_structure": {"formula": "O95Hf24Zr24Ir56", "cell_A": [[5.245, 0.0, 0.0], [0.005, 15.105, 0.0], [0.761, 0.028, 30.942]], "only_these_atoms_are_printed": "those within 4.5 Å of the defect", "the_emptied_site_x_y_z_A": [3.69, 3.84, -1.46], "atoms_x_y_z_A": "Ir 5.03 3.80 -4.26; Ir 2.42 3.79 -4.25; Ir 3.70 2.03 -2.77; Ir 3.76 5.54 -2.76; Ir 1.07 2.05 -2.74; Ir 1.14 5.54 -2.70; O 1.07 3.75 -1.41; Zr 2.40 2.53 -0.12; Hf 5.13 5.01 -0.12; Zr 2.46 7.70 0.01; O 3.39 5.96 0.59; O 0.73 1.56 0.63; O 3.33 0.90 0.68; O 0.74 6.61 0.72; O 4.03 3.55 0.95; O 1.38 3.97 1.13; Hf 0.14 2.62 2.40; Zr 2.77 4.98 2.40"}, "run_times": ["r²SCAN+rVV10 relaxation of the film's bulk crystal in VASP (12 atoms): 974 s on 32 vCPUs (AMD EPYC).", "r²SCAN+rVV10, PBEsol, LDA, RPBE, TASK band edges of the film's bulk crystal in VASP (12 atoms): 110 s on 32 vCPUs (AMD EPYC).", "HSE06 band edges of the film's bulk crystal in VASP (12 atoms): 2,856 s on 32 vCPUs (AMD EPYC).", "r²SCAN+rVV10 Berry phases and PBEsol optical permittivity of the film's bulk crystal in VASP (12 atoms): 1,084 s on 32 vCPUs (AMD EPYC).", "r²SCAN+rVV10 relaxation of an electrode's bulk crystal in VASP (4 atoms): 359 s on 16 vCPUs (AMD EPYC).", "r²SCAN+rVV10 relaxation and single points of a molecule in VASP (2 atoms): 313 s on 16 vCPUs (AMD EPYC).", "search for an interface's structure with the learned potential PET-MAD, 2 runs (128 atoms): 910 to 1,161 s each on 32 vCPUs (AMD EPYC).", "first relaxation of a capacitor with the learned potential PET-MAD, 8 runs (164 to 200 atoms): 18 to 28 s each on 8 vCPUs (Intel Xeon).", "r²SCAN+rVV10 relaxation of a capacitor in VASP, with steps from PET-MAD, 14 runs (164 to 200 atoms): 1,592 to 5,607 s each on 32 vCPUs (AMD EPYC, Intel Xeon).", "search for a defect's site with the learned potential PET-MAD, 3 runs (200 atoms): 149 to 155 s each on 32 vCPUs (AMD EPYC).", "r²SCAN+rVV10 single point of a capacitor in VASP, with Bader charges by critic2, 2 runs (199 to 200 atoms): 1,424 to 2,499 s each on 32 vCPUs (AMD EPYC).", "PBEsol, LDA, RPBE single points of a capacitor in VASP, 2 runs (199 to 200 atoms): 1,770 to 1,904 s each on 32 vCPUs (AMD EPYC).", "PBEsol single point of a capacitor in VASP, 2 runs (199 to 200 atoms): 1,432 to 2,077 s each on 32 vCPUs (AMD EPYC).", "r²SCAN+rVV10 single point of a capacitor with spin in VASP, 2 runs (199 to 200 atoms): 3,495 to 3,725 s each on 32 vCPUs (AMD EPYC, Intel Xeon).", "TASK single point of a capacitor in VASP (200 atoms): 2,115 s on 32 vCPUs (AMD EPYC).", "r²SCAN+rVV10 band edges and Berry phase of a crystal that repeats the film's middle in VASP (12 atoms): 93 s on 32 vCPUs (AMD EPYC)."]}